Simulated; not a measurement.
{"material": "P-3m1 GeSb₄Te₇(0001) on R-3m NaHoS₂(10-11)", "family": "junctions of semiconductors and insulators", "design": {"substrate": "NaHoS2", "film": "GeSb4Te7", "fit": 1}, "method": "Our DFT code. r²SCAN+rVV10 with PAW at 480 eV and a dipole correction, on two stoichiometric slabs that meet at one interface, in vacuum. A metal's slab is about 12 Å thick, and another's about 18 to 22 Å, or less in the densest crystals. The learned potential PET-MAD, with D3, thins the strained film, relaxes each slab's far face, and searches the placings of a few stored endings. It moves a magnetic metal, and some other magnets, only as a whole, and those thin as a usual metal does. For up to three pairs of endings, DFT then relaxes up to 6 Å on each side of the interface, with the rest of the film rigid, and the same atoms of each slab alone. The values are those of the pair with the highest work of separation less the cost of its two cuts, which is the potential's less what the bare slabs gain in DFT. Band edges are the unstrained bulk crystals' in HSE06, plus spin–orbit shifts from r²SCAN in VASP where an element is as heavy as Cu (in a magnet, only with Se, Br, Te or I). They are lined up by the atoms' potentials in each slab's middle, and followed to the interface along any field there. Where a metal's carriers enter r²SCAN's own bands, they are read just behind the relaxed atoms. The crystals were relaxed once beforehand in VASP's r²SCAN+rVV10, and PET-MAD ranked their faces.", "check_against_measurements": {"summary": "The valence offsets were compared with published measurements on 103 pairs, whatever face was measured, and the conduction offsets on 40, many of them derived from measured gaps. They were 0.91 and 0.93 eV off (root mean square). Half of the valence offsets were within 0.38 eV, but 19 missed by over 1 eV, and the worst by 3.9 eV. Sorted afterwards, those with a face that is said to be made neutral by a partly filled plane, or with a warning of a field, did no better than predicting no change, and those with a gap of over 6 eV were about 1.2 eV off. The work and the dipole are unchecked. About a fifth of the library was added after this comparison: most of its magnets, ordered alloys and semimetals, every crystal of over 24 atoms, and those with Pr, Nd or a noble gas.", "properties": {"valence offset": {"bar": "missed, with a mean error in a change of 0.92 eV, against a bar of 0.35 and 1.76 for predicting no change", "least_change_taken_as_resolved": "0.95 eV"}, "conduction offset": {"bar": "missed, with a mean error in a change of 0.70 eV, against a bar of 0.35 and 1.42 for predicting no change", "least_change_taken_as_resolved": "0.95 eV"}}}, "known_limit": "Where our DFT code holds a lanthanide's 4f shell in the core, it uses pslibrary's PAW files with an added f projector. That projector was set by agreement with VASP, so a repeat in VASP isn't wholly independent.", "no_result": "The band edges of bulk GeSb₄Te₇ couldn't be calculated, so no DFT was run on the interface. The electrons did not reach self-consistency.", "run_times": ["r²SCAN+rVV10 potentials and edges of a bulk crystal in our DFT code, 2 runs (4 to 12 atoms): 4 to 17 s each on 16 vCPUs (AMD EPYC).", "HSE06 band edges of a bulk crystal in our DFT code (4 atoms): 23 s on 16 vCPUs (Intel Xeon).", "HSE06 band edges of a bulk crystal in our DFT code (12 atoms): 36 s on 16 vCPUs (AMD EPYC).", "structure search with the learned potential PET-MAD and D3 (264 atoms): 343 s on 16 vCPUs (AMD EPYC)."]}